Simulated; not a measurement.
{"reaction": "Co(acac)2 + H2O2 → Co(acac)(OOH) + Hacac", "what": "Protolysis in the gas: the OOH of H2O2 takes the place of acac on Co, and that leaves with its H.", "abbreviations": {"Hacac": "acetylacetone (enol), C5H8O2", "acac": "acetylacetonate, C5H7O2"}, "about": "One reaction of two uncharged molecules in the gas. The first is a precursor for atomic layer or chemical vapour deposition, a fragment of one or the product of its earlier exchanges, and the other a co-reactant, etchant, by-product or radical that it may meet. Such reactions run where doses overlap, and are only analogues of those on a surface. The reaction was listed by rule, so the same pair may react faster in another way, and its molecules may never have been made. Each is taken as a monomer, though some, such as BH3 and many of Al's, dimerise. Formulas show which atoms are joined, and no multiple bonds.", "method": {"program": "PySCF 2.15.1, in Gaussian basis sets with density fitting. Elements beyond Kr have scalar-relativistic core potentials, and lighter ones no relativity.", "search": "The learned potential OrbMol-v2 searched each molecule's shapes, conformers and spins. It sought the path from random guesses with the bonds half made, and by drawing the free molecules together, and followed each saddle down on both sides. Isomers of one complex are taken to interconvert freely.", "structures": "The lowest few forms of each molecule and the lowest path's saddles were relaxed in ωB97X-D3(BJ), in def2-TZVP with def2-SVP on C and H. So were that path's intermediates, and the reactants' complex and the deepest one where the potential binds them by over 34 kJ/mol, in one whole spin. That functional also gave the harmonic vibrations (by finite differences), the dipoles, the Mayer bond orders and the Hirshfeld charges, whose free atoms are spherical, spin-restricted Hartree–Fock ones.", "energies": "Single points on those structures in def2-TZVPD, with no counterpoise correction. ωB97M-V is the main method, and each molecule has the spin that is lowest in it. Open shells are unrestricted, and so is a singlet saddle, pair's complex or molecule with a partly filled d shell, where ωB97X-D3(BJ) finds that lower. Those states were tested for stability only in that functional, from which the others start. The d⁰ molecules of Cr, Ru and Os were tested too, unless a doubt says otherwise, but are taken as open shells only where all four functionals prefer that by 8 kJ/mol or more, since exact exchange favours it. Other singlet molecules are restricted and untested. r²SCAN has no exact exchange, and usually puts barriers too low. Spin–orbit coupling is left out, but for the levels of free O, OH and halogen atoms, which are from separate first-order PBE0 runs in our DFT code.", "thermal_terms": "Ideal gases at 1 bar, of rigid rotors with unscaled harmonic vibrations, each in one conformer. The entropy of modes under about 100 cm⁻¹ is damped by Grimme's formula. All the methods share these terms.", "rates": "Transition-state theory from the free reactants over each saddle, with Eckart's tunnelling. That is in series with their meeting, as hard spheres 5 Å across, and with the products' parting, by detailed balance with such a meeting (or for a single product, with its falling apart at kT/h). They're forward rates, in the limit of high pressure, with any complex in a steady state. An error of 10 kJ/mol changes one eightfold at 300 °C. The shared entropies' error can be tenfold too, and isn't in the spread."}, "known_errors": ["Against measurements on small molecules, ωB97M-V missed three of our five marks. Its reaction enthalpies are off by 7 kJ/mol on average (8%) in 27 cases with no transition metal, which passed, and by 20 (24%) in 14 with one, which missed. Its 16 rates of abstraction are off threefold on average, which passed. Its 12 other rates are off twentyfold, and their changes between like cases by 106%, which missed. The worst are its only two of transition metals: Ti(NMe2)4 with NH3 is ten million times too slow, for no known reason, and Fe(CO)4 with H2, which changes spin, 20,000 times too fast. Its 20 activation energies are off by 7 kJ/mol (42%), which missed. In that order CCSD(T), which lacks that Ti case, is off by 6%, 16%, elevenfold, eightfold and 21%. Four more cases have no calculated rate. Nearly all the rates are of silanes and germanes, and none is of Mo, W, Ru, Rh or Ir, nor of an exchange between centres, a silylation, an addition to an oxo or a transfer of O.", "In 47 random cases with a rate, most of them small, a separate search from other random starts gave one over ten times higher in 1 (2%), by 300,000 times, and over ten times lower in 2.", "DFT refines only the potential's lowest saddle for a stage, unless that fails. "], "molecules": {"Co(acac)2": {"spin": "quartet", "reacting_bonds": ["Co–O 1.95 Å, order 0.48; summed over that group's 2 donor atoms, 0.97"], "charges_e": ["Co +0.43"], "dipole_D": 0.01, "symmetry_number": 4}, "H2O2": {"spin": "singlet", "reacting_bonds": ["H–O 0.97 Å, order 0.98"], "dipole_D": 1.85, "symmetry_number": 2}, "Co(acac)(OOH)": {"spin": "quartet", "other_spins_over_it_kJ_mol": {"doublet": {"ωB97M-V": 31.7, "PW6B95-D3(BJ)": 29.0, "PBE0-D3(BJ)": 37.6, "r²SCAN-D4": 6.2}}, "reacting_bonds": ["Co–O 1.84 Å, order 0.77; summed over that group's 2 donor atoms, 1.03"], "charges_e": ["Co +0.43"], "dipole_D": 4.57, "symmetry_number": 1}, "Hacac": {"spin": "singlet", "reacting_bonds": ["H–O 1.01 Å, order 0.86"], "dipole_D": 3.23, "symmetry_number": 1}}, "reaction_enthalpy_at_298_K_kJ_mol": {"ωB97M-V": 102.0, "PW6B95-D3(BJ)": 100.6, "PBE0-D3(BJ)": 100.2, "r²SCAN-D4": 87.7, "range": "14.3 kJ/mol, 15% of their mean size", "signs": "agree"}, "of_which_zero_point_kJ_mol": 0.9, "reaction_entropy_at_298_K_J_mol_K": 40.0, "ωB97M-V_reaction_free_energy_at_1_bar_kJ_mol": {"100 °C": 86.9, "200 °C": 82.8, "300 °C": 78.6, "400 °C": 74.5}, "paths": [{"whole_spin": "quartet", "tries": 72, "path": "The lowest found. A lower one may exist.", "stages": [{"no_barrier": "On the potential the free products can fall together into the reactants' complex with no barrier. ωB97X-D3(BJ) single points at 20 places on that approach, from -67 to -113 kJ/mol over those molecules in their lowest spins, show none over 4 kJ/mol, though one between two of them wouldn't show, and that functional and basis tend to bind more than ωB97M-V does."}], "lowest_complexes_found": [{"what": "the reactants' complex", "enthalpy_over_the_free_reactants_at_298_K_kJ_mol": {"ωB97M-V": -40.2, "PW6B95-D3(BJ)": -35.0, "PBE0-D3(BJ)": -38.9, "r²SCAN-D4": -41.7, "range": "6.7 kJ/mol, 17% of their mean size", "signs": "agree"}, "entropy_at_298_K_J_mol_K": -151.9, "parting": ["Co–O 1.94 Å, order 0.50; summed over that group's 2 donor atoms, 0.95", "H–O 0.98 Å, order 0.95"], "forming": ["Co–O 3.60 Å, order 0.00", "H–O 1.93 Å, order 0.05"], "charge_on_the_first_reactants_atoms_e": 0.13, "spin_on_them": 3.0}]}], "rates": {"no_saddle": "The methods enter only by the reaction's free energy, so their agreement says nothing of the rate's error.", "°C": [100, 200, 300, 400], "log10_rate_constant_cm3_per_molecule_and_s": {"ωB97M-V": [-21.7, -18.6, -16.6, -15.2], "PW6B95-D3(BJ)": [-21.5, -18.5, -16.5, -15.1], "PBE0-D3(BJ)": [-21.5, -18.4, -16.5, -15.1], "r²SCAN-D4": [-19.7, -17.1, -15.3, -14.1], "range": [2.0, 1.5, 1.3, 1.1]}, "ωB97M-V_log10_chance_per_collision": [-12.3, -9.3, -7.3, -5.9], "ωB97M-V_limited_at_300_°C_by": "the products' parting, so this is only a ceiling, and the need to line up can make the real rate far lower"}, "run_times": ["search over shapes, conformers and spins, with the learned potential OrbMol-v2 (29 atoms): 114 s on 16 vCPUs (Intel Xeon).", "ωB97X-D3(BJ) relaxations and vibrations, and single points in four functionals, in PySCF (29 atoms): 11,269 s on 16 vCPUs (Intel Xeon).", "search over shapes, conformers and spins, with the learned potential OrbMol-v2, 3 runs (4 to 18 atoms): 14 to 107 s each on 4 vCPUs (AMD EPYC, Intel Xeon).", "ωB97X-D3(BJ) relaxations and vibrations, and single points in four functionals, in PySCF (4 atoms): 23 s on 4 vCPUs (AMD EPYC).", "ωB97X-D3(BJ) relaxations and vibrations, and single points in four functionals, in PySCF, 2 runs (15 to 18 atoms): 399 to 14,422 s each on 8 vCPUs (AMD EPYC, Intel Xeon).", "search for a reaction's path, with the learned potential OrbMol-v2 (33 atoms): 2,287 s on 16 vCPUs (AMD EPYC).", "ωB97X-D3(BJ) single points along a path, in PySCF (33 atoms): 13,229 s on 32 vCPUs (Intel Xeon).", "ωB97X-D3(BJ) relaxation of a complex, its vibrations, and single points in four functionals, in PySCF (33 atoms): 14,446 s on 32 vCPUs (AMD EPYC)."]}